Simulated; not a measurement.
{"formula": "AuIr2Te4", "space_group": "Fd-3m", "property": "plasma frequency and Fermi velocity", "method": {"name": "r²SCAN+rVV10", "program": "The DFT code and BoltzTraP2 26.3.1", "known_error": "In our tests on 28 metals, its plasma frequencies missed the measured ones by 13% in the median and were mostly too high, most of all in the magnets Fe and FeSn, at 1.7 and 2.6 times the measured."}, "notes": ["BoltzTraP2 interpolated the bands from 72 irreducible k-points. The sums over the Fermi surface are at 300 K, without spin–orbit coupling. The plasma frequency is Drude's, unscreened. All electrons are taken to have one mean free path λ, which isn't calculated. Correlations that make electrons heavier are left out."], "structure": {"origin_choice": 2, "cell": {"a": 11.195}, "sites": [["Au", "8a", 0.125, 0.125, 0.125], ["Ir", "16d", 0.5, 0.5, 0.5], ["Te", "32e", 0.264, 0.264, 0.264]], "relaxed_in": "r²SCAN+rVV10", "starting_structure": "a guess, made by putting other elements into another crystal's structure, and relaxing or resizing it with learned potentials"}, "values": {"plasma_frequency_eV": 2.55, "rms_fermi_velocity_1e5_m_per_s": 3.55, "resistivity_times_mean_free_path_1e-16_ohm_m2": 28.8}, "ground_state": {"method": "r²SCAN+rVV10", "program": "dft", "energy_above_hull_meV_per_atom": 29, "magnetic_order": "none"}, "notes_on_the_results": {"notes": ["On their own k-mesh, these sums have 0.49 states per eV and atom at the Fermi level.", "The remaining notes are on the crystal's structure and ground state.", "Spin–orbit coupling takes the ground state's density of states at the Fermi level from 0.48 to 0.34 per eV per atom."]}, "run_times": {"this_property": ["r²SCAN+rVV10 single point with band energies (14 atoms, 5×5×5 k-mesh, bands at 16 k-points): 23 s on 4 vCPUs (Intel Xeon).", "r²SCAN+rVV10 single point with band energies, 4 runs (14 atoms, 5×5×5 k-mesh): from 10 s (bands at 35 k-points) to 29 s (bands at 320 k-points) on 16 vCPUs (AMD EPYC), summing to 77 s.", "BoltzTraP2, band interpolation and Boltzmann transport, 3 runs (14 atoms, 4 bands): from 3 s (16 irreducible k-points) to 3 s (72 irreducible k-points) on 4 vCPUs (AMD EPYC), summing to 9 s.", "Together these used 23 vCPU-minutes."]}}